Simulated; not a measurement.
{"property": "energy of a planar fault in a random alloy", "host": "Al", "host_structure": "fcc", "alloy": "Al(1−x)Zn(x) at x = 0.167", "fault": "midpoint of the slip by 1/6[1 1 -2] on (1 1 1)", "series": ["The midpoint of the slip by 1/6[1 1 -2] on (1 1 1) in fcc Al(1−x)Zn(x)"], "definition": "The energy is the excess over the same cell before it slips, for each unit of area. The midpoint lies at or near the top of the slip's barrier. It's the mean over six planes, each slipped in turn, with no atoms changing places, and so with no segregation. The alloy is taken as random, in the host's structure, and needn't be stable so.", "method": "r²SCAN, with plane waves and PAW, in a leaning periodic cell of 72 atoms with no vacuum, and one fault in its 14 Å. The cell is a special quasirandom one of our own making, with as many guests in each plane, annealed so that their pairs, and the changes in those on slipping, are near a random alloy's. Its volume and atoms were relaxed. After each slip the atoms and the cell's height relaxed again, with each atomic plane's centre held sideways. The plane waves faded out smoothly about a cutoff of 360 eV, with Gaussian smearing of 0.2 eV, and energies are taken to zero width. It was relaxed on 4×4×3 k-points, and its energy is on 9×9×6. The DFT code's search for lower electronic states ran on each final structure, on the coarser mesh, and included magnetic ones. PBEsol and RPBE repeated every slip as single points on r²SCAN's structures, at 300 and 300 eV. The structures were scaled by 1.005 for PBEsol and 1.018 for RPBE, which brings the pure host to that functional's own volume. There is no spin–orbit coupling, and no vibration or temperature. r²SCAN took 3 such cells, from different seeds, and the energy is their mean. The other methods took the first alone, and add r²SCAN's change from that to the mean. The details below are the first's.", "known_errors": "The energy of slip hasn't been checked against measurements. Denser k-meshes moved three metallic alloys' energies by about 2 mJ/m² or less, which is up to a third of a small one. Six pure metals in this short cell were within 3 mJ/m² of their own records, which is 16% for Ag. Dilute cells from different seeds can be alike, and then understate the error. ", "fault_energy_mJ_per_m2": {"r2SCAN": 194, "PBEsol": 156, "RPBE": 139}, "agreement": "The methods agree on the sign. They span 55, or 34% of their mean size.", "by_cell_r2SCAN_mJ_per_m2": [194, 194, 193], "by_slip_mJ_per_m2": {"r2SCAN": [192, 197, 197, 192, 195, 193], "PBEsol": [155, 160, 158, 153, 156, 155], "RPBE": [137, 141, 142, 138, 139, 138]}, "standard_deviation_of_single_slips_r2SCAN_mJ_per_m2": 2.4, "at_the_fault_r2SCAN": {"on_the_coarser_mesh_mJ_per_m2": 182, "expansion_along_the_normal_ang": 0.08, "bonds_across_a_plane": {"Al–Al": {"count": 17.3, "mean_ang": 2.784}, "Al–Zn": {"count": 6.7, "mean_ang": 2.754}, "Zn–Zn": {"count": 0.7, "mean_ang": 2.774}}}, "before_the_slip_r2SCAN": {"a_ang": 3.98, "a_over_the_host's": 0.9963, "bonds_in_the_cell": {"Al–Al": {"count": 300.0, "mean_ang": 2.818}, "Al–Zn": {"count": 120.0, "mean_ang": 2.805}, "Zn–Zn": {"count": 12.0, "mean_ang": 2.806}}, "cell_ang": [[8.443, -4.875, 0.0], [0.0, 9.749, 0.0], [0.0, 0.0, 13.787]], "atoms_ang": ["Al 1.408 0.820 1.150", "Al 2.851 3.274 1.155", "Al 4.232 0.814 1.146", "Zn 5.626 3.257 1.153", "Al 7.037 0.812 1.141", "Al -0.012 8.121 1.150", "Al 1.425 5.681 1.132", "Al 2.818 -1.635 1.150", "Zn 4.225 5.685 1.153", "Al 5.618 -1.645 1.159", "Al 7.013 -4.067 1.152", "Al 0.002 3.255 1.148", "Al 2.819 1.629 3.449", "Zn 4.230 4.073 3.443", "Al 5.624 1.635 3.439", "Al 7.013 4.065 3.442", "Al 0.010 6.494 3.446", "Al 1.403 -0.819 3.448", "Al 2.851 6.482 3.444", "Al 4.229 -0.826 3.455", "Zn 5.628 -3.251 3.448", "Al 7.032 -0.818 3.450", "Al -0.023 1.625 3.453", "Al 1.422 4.068 3.445", "Al -0.010 -0.002 5.751", "Al 1.399 2.433 5.746", "Al 2.825 -0.013 5.749", "Al 4.228 2.447 5.742", "Al 5.631 -0.009 5.747", "Al 7.033 2.443 5.747", "Al -0.001 4.868 5.746", "Al 1.412 7.304 5.753", "Al 2.815 4.883 5.747", "Zn 4.228 -2.439 5.738", "Al 5.616 4.906 5.724", "Zn 7.024 -2.434 5.744", "Al 1.405 0.804 8.044", "Al 2.813 3.259 8.044", "Al 4.233 0.808 8.057", "Al 5.632 3.254 8.042", "Al 7.049 0.825 8.042", "Zn 0.001 8.118 8.042", "Zn 1.410 5.691 8.041", "Al 2.811 -1.636 8.047", "Al 4.213 5.687 8.035", "Al 5.621 -1.633 8.029", "Al 7.031 -4.061 8.037", "Al -0.005 3.261 8.042", "Al 2.828 1.619 10.343", "Al 4.224 4.060 10.352", "Zn 5.628 1.623 10.339", "Al 7.029 4.056 10.339", "Al -0.001 6.498 10.326", "Al 1.411 -0.819 10.340", "Al 2.821 6.496 10.340", "Zn 4.223 -0.818 10.341", "Al 5.621 -3.241 10.340", "Al 7.022 -0.800 10.340", "Al -0.003 1.632 10.341", "Al 1.406 4.076 10.346", "Al -0.005 -0.003 12.637", "Al 1.416 2.459 12.643", "Al 2.816 -0.008 12.637", "Al 4.228 2.445 12.639", "Al 5.626 -0.004 12.626", "Al 7.029 2.431 12.634", "Zn 0.002 4.877 12.635", "Al 1.399 7.288 12.634", "Zn 2.813 4.876 12.640", "Al 4.215 -2.450 12.641", "Al 5.611 4.876 12.657", "Al 7.036 -2.429 12.641"]}, "run_times": ["r²SCAN relaxation of the perfect crystal, in the DFT code (1 atoms): 9 s on 8 vCPUs (AMD EPYC).", "r²SCAN relaxation and single point of the perfect alloy, in the DFT code, 3 runs (72 atoms): 330 to 593 s each on 16 vCPUs (AMD EPYC).", "r²SCAN relaxation and single point of the alloy, slipped on one plane, in the DFT code, 18 runs (72 atoms): 274 to 508 s each on 16 vCPUs (AMD EPYC).", "PBEsol search for the perfect crystal's volume, in the DFT code (1 atoms): 4 s on 8 vCPUs (AMD EPYC).", "PBEsol single points on r²SCAN's structures, in the DFT code, 7 runs (72 atoms): 118 to 165 s each on 16 vCPUs (AMD EPYC).", "RPBE search for the perfect crystal's volume, in the DFT code (1 atoms): 5 s on 8 vCPUs (AMD EPYC).", "RPBE single points on r²SCAN's structures, in the DFT code, 7 runs (72 atoms): 122 to 194 s each on 16 vCPUs (AMD EPYC)."]}